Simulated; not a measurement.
{"material": "P2₁/c NdSe₂(100) on Ia-3 Mg₃P₂(100)", "family": "junctions of semiconductors and insulators", "design": {"substrate": "Mg3P2", "film": "NdSe2", "fit": 1}, "method": "One abrupt interface between two stoichiometric slabs in vacuum, at 0 K, with the film strained to the substrate. Indices are on the axes of each space group's standard setting. Each crystal was relaxed beforehand in r²SCAN+rVV10 in VASP. The learned potential PET-MAD ranked its faces and endings, and with D3 chose the arrangement, and but for magnetic metals and some other magnets set the film's thinning and inner displacements and each slab's far face, which DFT holds as they are. r²SCAN+rVV10 in our DFT code (PAW, 480 eV, dipole correction) relaxed up to 6 Å on each side of the interface, and the same atoms of each slab alone, for up to three pairs of endings. The values are those of the pair with the highest work of separation less the cost of its two cuts, which is the potential's less what the bare slabs gain in DFT. Band edges are those of the unstrained bulk crystals in HSE06, plus any spin–orbit shift from r²SCAN in VASP, lined up by the atoms' potentials in each slab's middle, and followed to the interface along any field there.", "check_against_measurements": {"summary": "The valence offsets were compared with published measurements on 103 pairs, whatever face was measured, and the conduction offsets on 40, many of them derived from measured gaps. They were 0.91 and 0.93 eV off (root mean square). Half of the valence offsets were within 0.38 eV, but 19 missed by over 1 eV, and the worst by 3.9 eV. Sorted afterwards, those with a face that is said to be made neutral by a partly filled plane, or with a warning of a field, did no better than predicting no change, and those with a gap of over 6 eV were about 1.2 eV off. The work and the dipole are unchecked. About a fifth of the library was added after this comparison: most of its magnets, ordered alloys and semimetals, every crystal of over 24 atoms, and those with Pr, Nd or a noble gas.", "properties": {"valence offset": {"bar": "missed, with a mean error in a change of 0.92 eV, against a bar of 0.35 and 1.76 for predicting no change", "least_change_taken_as_resolved": "0.95 eV"}, "conduction offset": {"bar": "missed, with a mean error in a change of 0.70 eV, against a bar of 0.35 and 1.42 for predicting no change", "least_change_taken_as_resolved": "0.95 eV"}}}, "warnings": ["The 4f electrons of Nd are held in the core, as for a trivalent atom, by pslibrary's PAW files with an added f projector that was set by agreement with VASP.", "Only those faces of Mg₃P₂ that have small cells were tried, so it may have one of lower energy.", "In real NdSe₂, 4f levels can lie inside this gap, which may then be narrower, and neither code has them.", "Nothing tests how far the two crystals would react in time, or whether this interface could be grown. Other faces, endings or oxygen contents can give very different values."], "caution": "Some of these results are doubtful; see the notes after them.", "substrate": {"formula": "Mg3P2", "space_group": "Ia-3", "lattice_lengths_A": [11.969, 11.969, 11.969], "face": "(100)", "cells_in_the_ending": 1, "outer_planes_before_relaxing": "Mg₂, P₄ at 1.6 Å, Mg₆ at 2.8 Å (the cut goes through a plane of Mg₈, and leaves it partly filled, with Mg₂)", "on_the_relaxed_bare_face": "each element's outermost atom lies at a depth of 0.0 Å for Mg and 1.0 Å for P", "hse06_gap_eV": 2.23, "r2scan_rvv10_gap_without_spin_orbit_coupling_eV": 1.91, "spin_orbit_coupling_included": false, "bare_ionisation_energy_eV": 4.45, "bare_electron_affinity_eV": 2.22}, "film": {"formula": "NdSe2", "space_group": "P2_1/c", "lattice_lengths_A": [8.487, 4.184, 8.402], "face": "(100)", "cells_in_the_ending": 1, "outer_planes_before_relaxing": "Se₂, Nd₂ at 0.8 Å", "on_the_relaxed_bare_face": "each element's outermost atom lies at a depth of 0.0 Å for Se and 0.9 Å for Nd", "note": "The lattice lengths are the unstrained crystal's, and the bare levels the strained film's.", "hse06_gap_eV": 0.44, "r2scan_rvv10_gap_without_spin_orbit_coupling_eV": 0.17, "spin_orbit_coupling_included": true, "bare_ionisation_energy_eV": 5.45, "bare_electron_affinity_eV": 5.01}, "fit": "4 cells of NdSe₂(100) on 1 of Mg₃P₂(100), with [02-1] along [001], in 143.2 Å² and 304 atoms; the film is strained by +1.1% and +0.7% in the plane and −0.5% along its normal", "values": {"valence_offset_eV": -0.18, "conduction_offset_eV": -1.96, "work_of_separation_J_per_m2": 0.68, "shortest_distance_across_A": 2.6, "interface_dipole_eV": 0.83, "alignment": "staggered (type II), with the lower conduction edge in NdSe₂ and the higher valence edge in Mg₃P₂"}, "standard_errors": {"work_of_separation_J_per_m2": 0.01, "valence_offset_eV": 0.42, "conduction_offset_eV": 0.42, "interface_dipole_eV": 0.33, "shortest_distance_across_A": 0.04}, "definitions": {"valence_offset_eV": "The film's valence edge less the substrate's.", "conduction_offset_eV": "The film's conduction edge less the substrate's.", "work_of_separation_J_per_m2": "The energy to part the interface into two relaxed slabs, with the film still strained.", "shortest_distance_across_A": "The shortest distance between an atom of the substrate and one of the film.", "interface_dipole_eV": "How far joining raises the film's levels against the substrate's, from where a common vacuum level puts them.", "standard_errors": "Rough allowances for tied endings, a field in a slab, charge in r²SCAN's bands or a semimetal's gap on the k-mesh. They aren't statistical, and leave out the method's own error."}, "search": ["the learned potential PET-MAD, with D3's dispersion, relaxed 48 placings of 2 pairs of endings, and has a work of separation of 0.79 J/m² for this one", "Mg₃P₂ ends, before relaxing and in one cell of its face, in Mg₂, P₄ at 1.6 Å, Mg₆ at 2.8 Å (the cut goes through a plane of Mg₈, and leaves it partly filled, with Mg₂)", "NdSe₂ ends, before relaxing and in one cell of its face, in Se₂, Nd₂ at 0.8 Å", "the potential has no spin, and was given La in place of Nd"], "other_endings": ["in the same DFT with Mg₃P₂ ending in Mg, P₄ at 1.6 Å, Mg₇ at 2.8 Å (the cut goes through a plane of Mg₈, and leaves it partly filled, with Mg), which ranks 0.01 J/m² behind: valence offset +0.57 eV, conduction offset −1.22 eV, dipole +0.29 eV and work of separation 0.66 J/m², with a bare ionisation energy of 5.73 eV for Mg₃P₂ and Se–Mg nearest across (its joined cell's furthest atom, of Mg, moved 1.20 Å; less sure, for a rearranged bare slab)", "another pair of endings ties with the first, in this ranking or in the potential's alone, so its values could have come first"], "bonding": "shortest distance across 2.60 Å (Se–Mg, the film's atom first); contacts within 1.17 times their covalent radii and 0.7 Å of both atoms' shortest: Se–Mg 4.2 per nm² at 2.60–2.97 Å, Nd–P 2.1 per nm² at 2.78–3.00 Å, Nd–Mg 1.4 per nm² at 3.25–3.28 Å", "structure": {"cell_A": [[11.968, 0.0, 0.0], [0.0, 11.968, 0.0], [0.0, 0.0, 64.0]], "symbols": "Mg Mg P P P P Mg Mg Mg Mg Mg Mg Mg Mg Mg Mg P P P P P P P P Mg Mg Mg Mg Mg Mg Mg Mg Mg Mg Mg Mg P P P P P P P P Mg Mg Mg Mg Mg Mg Mg Mg Mg Mg Mg Mg P P P P P P P P Mg Mg Mg Mg Mg Mg Mg Mg Mg Mg Mg Mg P P P P P P P P Mg Mg Mg Mg Mg Mg Mg Mg Mg Mg Mg Mg P P P P P P P P Mg Mg Mg Mg Mg Mg Mg Mg Mg Mg Mg Mg P P P P P P P P Mg Mg Mg Mg Mg Mg Mg Mg Mg Mg Mg Mg P P P P P P P P Mg Mg Mg Mg Mg Mg Mg Mg Mg Mg P P P P Mg Mg Se Se Nd Nd Se Se Se Se Nd Nd Se Se Se Se Nd Nd Se Se Se Se Nd Nd Se Se Se Se Nd Nd Se Se Se Se Nd Nd Se Se Se Se Nd Nd Se Se Se Se Nd Nd Se Se Se Se Nd Nd Se Se Se Se Nd Nd Se Se Se Se Nd Nd Se Se Se Se Nd Nd Se Se Se Se Nd Nd Se Se Se Se Nd Nd Se Se Se Se Nd Nd Se Se Se Se Nd Nd Se Se Se Se Nd Nd Se Se Se Se Nd Nd Se Se Se Se Nd Nd Se Se Se Se Nd Nd Se Se Se Se Nd Nd Se Se Se Se Nd Nd Se Se Se Se Nd Nd Se Se Se Se Nd Nd Se Se", "substrate_atoms": 160, "positions_from_the_learned_potential_A": [[1.48, 1.61, 6.59], [4.47, 10.34, 6.59], [5.63, 8.65, 7.62], [0.35, 3.33, 7.61], [2.98, 11.97, 7.47], [8.98, 5.99, 7.97], [1.71, 10.61, 9.22], [10.39, 4.22, 8.86], [7.56, 7.77, 8.86], [4.26, 1.36, 9.22], [1.7, 4.6, 9.21], [4.29, 7.37, 9.21], [7.66, 4.77, 9.68], [0.85, 1.82, 9.65], [10.3, 7.21, 9.68], [5.12, 10.15, 9.66], [8.88, 8.99, 10.66], [9.08, 2.99, 10.66], [2.98, 2.98, 10.64], [3.0, 8.99, 10.64], [5.91, 0.28, 10.66], [0.08, 5.74, 10.69], [0.07, 11.7, 10.66], [5.91, 6.23, 10.69], [10.56, 1.4, 11.93], [4.61, 4.52, 11.94], [7.39, 10.57, 11.93], [1.37, 7.45, 11.94], [4.26, 1.33, 12.28], [1.72, 10.64, 12.28], [7.73, 7.38, 12.21], [10.22, 4.59, 12.21], [4.56, 7.7, 12.36], [7.44, 1.78, 12.13], [10.51, 10.19, 12.13], [1.43, 4.27, 12.36], [2.99, 5.98, 13.38], [8.98, 0.0, 13.38], [11.69, 2.99, 13.66], [0.28, 8.98, 13.66], [6.27, 8.98, 13.66], [5.7, 2.99, 13.66], [8.98, 5.98, 13.95], [2.99, 0.0, 13.95], [7.42, 4.23, 15.02], [4.55, 10.22, 15.02], [1.44, 1.75, 15.02], [10.53, 7.73, 15.02], [7.73, 10.61, 15.1], [10.22, 1.36, 15.1], [4.23, 4.62, 15.1], [1.75, 7.34, 15.1], [1.36, 10.53, 15.41], [7.34, 7.42, 15.41], [4.62, 1.44, 15.41], [10.61, 4.55, 15.41], [2.99, 2.99, 16.66], [2.99, 8.98, 16.66], [8.98, 8.98, 16.66], [8.98, 2.99, 16.66], [0.0, 6.27, 16.66], [5.98, 11.69, 16.66], [5.98, 5.7, 16.66], [0.0, 0.28, 16.66], [4.62, 7.42, 17.9], [10.61, 10.53, 17.9], [1.36, 4.55, 17.9], [7.34, 1.44, 17.9], [10.22, 7.34, 18.21], [7.73, 4.62, 18.21], [1.75, 1.36, 18.21], [4.23, 10.61, 18.21], [10.53, 1.75, 18.29], [1.44, 7.73, 18.29], [4.55, 4.23, 18.29], [7.42, 10.22, 18.29], [8.98, 0.0, 19.36], [2.99, 5.98, 19.36], [5.7, 8.98, 19.65], [6.27, 2.99, 19.65], [0.28, 2.99, 19.65], [11.69, 8.98, 19.65], [2.99, 0.0, 19.93], [8.98, 5.98, 19.93], [1.44, 10.22, 21.01], [10.53, 4.23, 21.01], [7.42, 7.73, 21.01], [4.55, 1.75, 21.01], [1.75, 4.62, 21.09], [4.23, 7.34, 21.09], [10.22, 10.61, 21.09], [7.73, 1.36, 21.09], [7.34, 4.55, 21.4], [1.36, 1.44, 21.4], [10.61, 7.42, 21.4], [4.62, 10.53, 21.4], [8.98, 8.98, 22.64], [8.98, 2.99, 22.64], [2.99, 2.99, 22.64], [2.99, 8.98, 22.64], [5.98, 0.28, 22.64], [0.0, 5.7, 22.64], [0.0, 11.69, 22.64], [5.98, 6.27, 22.64], [10.61, 1.44, 23.88], [4.62, 4.55, 23.88], [7.34, 10.53, 23.88], [1.36, 7.42, 23.88], [4.23, 1.36, 24.19], [1.75, 10.61, 24.19], [7.73, 7.34, 24.19], [10.22, 4.62, 24.19], [4.55, 7.73, 24.27], [7.42, 1.75, 24.27], [10.53, 10.22, 24.27], [1.44, 4.23, 24.27], [2.99, 5.98, 25.35], [8.98, 0.0, 25.35], [11.69, 2.99, 25.63], [0.28, 8.98, 25.63], [6.27, 8.98, 25.63], [5.7, 2.99, 25.63], [8.98, 5.98, 25.91], [2.99, 0.0, 25.91], [7.4, 4.29, 26.95], [4.53, 10.17, 27.16], [1.45, 1.81, 27.18], [10.55, 7.68, 26.94], [7.75, 10.6, 27.02], [10.2, 1.37, 27.02], [4.23, 4.59, 27.14], [1.75, 7.38, 27.13], [1.42, 10.55, 27.44], [7.38, 7.46, 27.33], [4.56, 1.42, 27.45], [10.57, 4.51, 27.34], [3.02, 3.04, 28.74], [2.96, 8.94, 28.73], [9.02, 8.88, 28.68], [8.94, 3.09, 28.69], [11.93, 6.16, 28.47], [6.03, 11.64, 28.55], [6.04, 5.8, 28.48], [11.91, 0.32, 28.54], [4.31, 7.04, 29.62], [10.8, 10.45, 29.7], [1.7, 4.96, 29.64], [7.17, 1.51, 29.69], [10.67, 7.45, 30.1], [7.27, 4.51, 30.14], [10.46, 1.62, 30.0], [2.14, 8.4, 31.16], [3.84, 3.58, 31.18], [7.49, 10.35, 30.01], [8.99, 11.96, 31.16], [3.03, 6.0, 31.5], [6.15, 2.96, 31.61], [11.79, 8.95, 31.62], [10.38, 10.62, 32.57], [7.59, 1.34, 32.56], [8.94, 11.96, 57.41], [6.03, 3.07, 57.41], [5.91, 11.88, 56.55], [3.12, 3.1, 56.55], [7.22, 1.35, 54.23], [4.67, 4.78, 54.23], [4.75, 1.67, 54.19], [7.34, 10.25, 54.19], [6.06, 3.11, 51.84], [8.9, 11.93, 51.84], [3.03, 3.04, 51.06], [5.98, 11.97, 51.06], [8.97, 11.96, 48.82], [6.03, 3.03, 48.82], [5.94, 11.88, 48.04], [3.1, 3.07, 48.04], [7.26, 1.35, 45.74], [4.66, 4.75, 45.74], [4.75, 1.66, 45.7], [7.36, 10.23, 45.7], [6.07, 3.1, 43.4], [8.91, 11.91, 43.4], [3.04, 3.02, 42.62], [5.99, 11.95, 42.62], [8.98, 11.94, 40.38], [6.04, 3.01, 40.38], [5.95, 11.87, 39.6], [3.12, 3.06, 39.6], [7.19, 1.43, 37.3], [4.67, 4.77, 37.14], [4.73, 1.71, 37.16], [7.27, 10.16, 37.3], [6.03, 3.24, 34.78], [8.84, 11.85, 35.31], [2.97, 2.92, 33.79], [6.03, 11.88, 34.07], [5.95, 8.97, 57.41], [3.03, 0.08, 57.41], [2.92, 8.89, 56.55], [0.12, 0.11, 56.55], [4.23, 10.33, 54.23], [1.67, 1.78, 54.23], [1.76, 10.65, 54.19], [4.35, 7.25, 54.19], [3.07, 0.12, 51.84], [5.9, 8.93, 51.84], [0.04, 0.04, 51.06], [2.98, 8.97, 51.06], [5.98, 8.96, 48.82], [3.03, 0.03, 48.82], [2.94, 8.89, 48.04], [0.11, 0.08, 48.04], [4.27, 10.32, 45.74], [1.66, 1.75, 45.74], [1.76, 10.64, 45.7], [4.37, 7.24, 45.7], [3.08, 0.1, 43.4], [5.92, 8.92, 43.4], [0.05, 0.03, 42.62], [3.0, 8.96, 42.62], [5.99, 8.95, 40.38], [3.05, 0.02, 40.38], [2.96, 8.88, 39.6], [0.12, 0.06, 39.6], [4.25, 10.32, 37.21], [1.74, 1.77, 37.21], [1.79, 10.59, 37.16], [4.25, 7.18, 37.07], [3.11, 0.11, 34.9], [5.9, 8.85, 34.94], [0.0, 0.02, 34.08], [3.07, 9.07, 33.78], [2.95, 5.98, 57.41], [0.04, 9.05, 57.41], [11.89, 5.9, 56.55], [9.1, 9.09, 56.55], [1.24, 7.33, 54.23], [10.65, 10.76, 54.23], [10.73, 7.65, 54.19], [1.36, 4.26, 54.19], [0.08, 9.09, 51.84], [2.91, 5.94, 51.84], [9.01, 9.02, 51.06], [11.96, 5.98, 51.06], [2.98, 5.97, 48.82], [0.04, 9.01, 48.82], [11.92, 5.9, 48.04], [9.09, 9.05, 48.04], [1.27, 7.33, 45.74], [10.64, 10.73, 45.74], [10.74, 7.65, 45.7], [1.37, 4.25, 45.7], [0.09, 9.08, 43.4], [2.93, 5.93, 43.4], [9.03, 9.01, 42.62], [0.0, 5.97, 42.62], [3.0, 5.96, 40.38], [0.05, 9.0, 40.38], [11.93, 5.89, 39.6], [9.1, 9.04, 39.6], [1.33, 7.26, 37.15], [10.71, 10.64, 37.3], [10.82, 7.66, 37.18], [1.42, 4.26, 37.16], [0.2, 8.98, 34.79], [2.91, 5.91, 34.42], [8.97, 9.08, 34.14], [11.87, 5.82, 33.94], [11.93, 2.99, 57.41], [9.02, 6.06, 57.41], [8.9, 2.9, 56.55], [6.11, 6.09, 56.55], [10.22, 4.34, 54.23], [7.66, 7.77, 54.23], [7.74, 4.66, 54.19], [10.33, 1.27, 54.19], [9.05, 6.1, 51.84], [11.89, 2.95, 51.84], [6.02, 6.03, 51.06], [8.97, 2.99, 51.06], [11.96, 2.98, 48.82], [9.02, 6.02, 48.82], [8.93, 2.91, 48.04], [6.09, 6.06, 48.04], [10.25, 4.34, 45.74], [7.65, 7.74, 45.74], [7.74, 4.65, 45.7], [10.35, 1.26, 45.7], [9.06, 6.09, 43.4], [11.9, 2.94, 43.4], [6.04, 6.02, 42.62], [8.98, 2.98, 42.62], [0.0, 2.97, 40.38], [9.03, 6.01, 40.38], [8.94, 2.89, 39.6], [6.11, 6.05, 39.6], [10.26, 4.37, 37.27], [7.6, 7.66, 37.28], [7.74, 4.7, 37.21], [10.43, 1.26, 37.33], [9.1, 6.13, 34.97], [11.87, 2.93, 34.98], [6.21, 6.1, 33.9], [8.99, 2.84, 34.15]], "relaxed_positions_A": [[1.48, 1.61, 6.59], [4.47, 10.34, 6.59], [5.63, 8.65, 7.62], [0.35, 3.33, 7.61], [2.98, 11.97, 7.47], [8.98, 5.99, 7.97], [1.71, 10.61, 9.22], [10.39, 4.22, 8.86], [7.56, 7.77, 8.86], [4.26, 1.36, 9.22], [1.7, 4.6, 9.21], [4.29, 7.37, 9.21], [7.66, 4.77, 9.68], [0.85, 1.82, 9.65], [10.3, 7.21, 9.68], [5.12, 10.15, 9.66], [8.88, 8.99, 10.66], [9.08, 2.99, 10.66], [2.98, 2.98, 10.64], [3.0, 8.99, 10.64], [5.91, 0.28, 10.66], [0.08, 5.74, 10.69], [0.07, 11.7, 10.66], [5.91, 6.23, 10.69], [10.56, 1.4, 11.93], [4.61, 4.52, 11.94], [7.39, 10.57, 11.93], [1.37, 7.45, 11.94], [4.26, 1.33, 12.28], [1.72, 10.64, 12.28], [7.73, 7.38, 12.21], [10.22, 4.59, 12.21], [4.56, 7.7, 12.36], [7.44, 1.78, 12.13], [10.51, 10.19, 12.13], [1.43, 4.27, 12.36], [2.99, 5.98, 13.38], [8.98, 0.0, 13.38], [11.69, 2.99, 13.66], [0.28, 8.98, 13.66], [6.27, 8.98, 13.66], [5.7, 2.99, 13.66], [8.98, 5.98, 13.95], [2.99, 0.0, 13.95], [7.42, 4.23, 15.02], [4.55, 10.22, 15.02], [1.44, 1.75, 15.02], [10.53, 7.73, 15.02], [7.73, 10.61, 15.1], [10.22, 1.36, 15.1], [4.23, 4.62, 15.1], [1.75, 7.34, 15.1], [1.36, 10.53, 15.41], [7.34, 7.42, 15.41], [4.62, 1.44, 15.41], [10.61, 4.55, 15.41], [2.99, 2.99, 16.66], [2.99, 8.98, 16.66], [8.98, 8.98, 16.66], [8.98, 2.99, 16.66], [0.0, 6.27, 16.66], [5.98, 11.69, 16.66], [5.98, 5.7, 16.66], [0.0, 0.28, 16.66], [4.62, 7.42, 17.9], [10.61, 10.53, 17.9], [1.36, 4.55, 17.9], [7.34, 1.44, 17.9], [10.22, 7.34, 18.21], [7.73, 4.62, 18.21], [1.75, 1.36, 18.21], [4.23, 10.61, 18.21], [10.53, 1.75, 18.29], [1.44, 7.73, 18.29], [4.55, 4.23, 18.29], [7.42, 10.22, 18.29], [8.98, 0.0, 19.36], [2.99, 5.98, 19.36], [5.7, 8.98, 19.65], [6.27, 2.99, 19.65], [0.28, 2.99, 19.65], [11.69, 8.98, 19.65], [2.99, 0.0, 19.93], [8.98, 5.98, 19.93], [1.44, 10.22, 21.01], [10.53, 4.23, 21.01], [7.42, 7.73, 21.01], [4.55, 1.75, 21.01], [1.75, 4.62, 21.09], [4.23, 7.34, 21.09], [10.22, 10.61, 21.09], [7.73, 1.36, 21.09], [7.34, 4.55, 21.4], [1.36, 1.44, 21.4], [10.61, 7.42, 21.4], [4.62, 10.53, 21.4], [8.98, 8.98, 22.64], [8.98, 2.99, 22.64], [2.99, 2.99, 22.64], [2.99, 8.98, 22.64], [5.98, 0.28, 22.64], [0.0, 5.7, 22.64], [0.0, 11.69, 22.64], [5.98, 6.27, 22.64], [10.61, 1.44, 23.88], [4.62, 4.55, 23.88], [7.34, 10.53, 23.88], [1.36, 7.42, 23.88], [4.23, 1.36, 24.19], [1.75, 10.61, 24.19], [7.73, 7.34, 24.19], [10.22, 4.62, 24.19], [4.55, 7.73, 24.27], [7.42, 1.75, 24.27], [10.53, 10.22, 24.27], [1.44, 4.23, 24.27], [2.99, 5.98, 25.35], [8.98, 0.0, 25.35], [11.69, 2.99, 25.63], [0.28, 8.98, 25.63], [6.27, 8.98, 25.63], [5.7, 2.99, 25.63], [8.98, 5.98, 25.91], [2.99, 0.0, 25.91], [7.41, 4.28, 26.94], [4.54, 10.18, 27.14], [1.45, 1.79, 27.14], [10.55, 7.68, 26.94], [7.73, 10.62, 27.03], [10.22, 1.35, 27.03], [4.23, 4.6, 27.14], [1.76, 7.37, 27.14], [1.41, 10.54, 27.42], [7.38, 7.45, 27.32], [4.57, 1.42, 27.42], [10.57, 4.52, 27.32], [3.01, 3.03, 28.74], [2.98, 8.94, 28.73], [9.01, 8.87, 28.71], [8.95, 3.1, 28.71], [11.91, 6.18, 28.52], [6.01, 11.66, 28.59], [6.05, 5.79, 28.52], [11.94, 0.31, 28.6], [4.32, 7.05, 29.6], [10.78, 10.43, 29.68], [1.67, 4.92, 29.6], [7.19, 1.53, 29.68], [10.62, 7.44, 30.14], [7.35, 4.53, 30.15], [10.47, 1.62, 30.02], [2.13, 8.41, 31.09], [3.87, 3.56, 31.09], [7.48, 10.33, 30.02], [8.98, 11.96, 31.16], [3.0, 5.99, 31.48], [6.18, 3.04, 31.7], [11.78, 8.92, 31.71], [10.4, 10.66, 32.57], [7.54, 1.29, 32.56], [8.92, 11.97, 57.33], [6.01, 3.07, 57.32], [5.89, 11.89, 56.47], [3.1, 3.11, 56.47], [7.21, 1.36, 54.14], [4.65, 4.78, 54.14], [4.73, 1.68, 54.11], [7.32, 10.25, 54.11], [6.04, 3.12, 51.75], [8.88, 11.93, 51.75], [3.01, 3.04, 50.97], [5.96, 11.97, 50.97], [8.95, 11.96, 48.74], [6.01, 3.03, 48.74], [5.92, 11.89, 47.96], [3.09, 3.08, 47.96], [7.24, 1.35, 45.65], [4.64, 4.75, 45.65], [4.73, 1.67, 45.62], [7.34, 10.24, 45.61], [6.06, 3.1, 43.31], [8.89, 11.92, 43.31], [3.03, 3.03, 42.53], [5.97, 11.96, 42.53], [8.96, 11.95, 40.29], [6.02, 3.02, 40.3], [5.93, 11.88, 39.51], [3.1, 3.06, 39.52], [7.21, 1.43, 37.26], [4.65, 4.74, 37.11], [4.75, 1.73, 37.12], [7.29, 10.21, 37.29], [6.04, 3.29, 34.68], [8.83, 11.84, 35.27], [2.95, 2.9, 33.83], [6.0, 11.84, 34.1], [5.93, 8.98, 57.33], [3.02, 0.08, 57.32], [2.9, 8.89, 56.47], [0.11, 0.12, 56.47], [4.22, 10.33, 54.14], [1.66, 1.79, 54.14], [1.74, 10.65, 54.11], [4.33, 7.26, 54.11], [3.05, 0.12, 51.75], [5.89, 8.94, 51.75], [0.02, 0.05, 50.97], [2.97, 8.98, 50.97], [5.96, 8.97, 48.74], [3.02, 0.04, 48.74], [2.93, 8.9, 47.96], [0.09, 0.08, 47.96], [4.25, 10.33, 45.65], [1.65, 1.76, 45.65], [1.74, 10.65, 45.62], [4.35, 7.25, 45.61], [3.06, 0.11, 43.31], [5.9, 8.93, 43.31], [0.03, 0.04, 42.53], [2.98, 8.97, 42.53], [5.97, 8.96, 40.29], [3.03, 0.03, 40.3], [2.94, 8.88, 39.51], [0.11, 0.07, 39.52], [4.24, 10.34, 37.21], [1.71, 1.76, 37.2], [1.75, 10.58, 37.14], [4.22, 7.15, 37.04], [3.1, 0.11, 34.92], [5.88, 8.88, 35.0], [0.02, 0.04, 34.1], [3.09, 9.09, 33.82], [2.94, 5.99, 57.33], [0.02, 9.06, 57.32], [11.88, 5.9, 56.47], [9.08, 9.09, 56.47], [1.22, 7.34, 54.14], [10.63, 10.77, 54.14], [10.72, 7.66, 54.11], [1.34, 4.27, 54.11], [0.06, 9.1, 51.75], [2.9, 5.95, 51.75], [9.0, 9.03, 50.97], [11.94, 5.99, 50.97], [2.97, 5.98, 48.74], [0.02, 9.02, 48.74], [11.9, 5.91, 47.96], [9.07, 9.06, 47.96], [1.26, 7.34, 45.65], [10.62, 10.74, 45.65], [10.72, 7.65, 45.62], [1.36, 4.26, 45.61], [0.07, 9.09, 43.31], [2.91, 5.93, 43.31], [9.01, 9.02, 42.53], [-0.01, 5.98, 42.53], [2.98, 5.97, 40.29], [0.04, 9.0, 40.3], [11.92, 5.89, 39.51], [9.08, 9.05, 39.52], [1.37, 7.28, 37.11], [10.7, 10.6, 37.26], [10.84, 7.71, 37.14], [1.43, 4.29, 37.15], [0.22, 8.96, 34.68], [2.88, 5.89, 34.26], [8.94, 9.08, 34.14], [11.83, 5.78, 33.96], [11.91, 2.99, 57.33], [9.0, 6.07, 57.32], [8.88, 2.91, 56.47], [6.09, 6.1, 56.47], [10.2, 4.35, 54.14], [7.64, 7.77, 54.14], [7.72, 4.67, 54.11], [10.32, 1.28, 54.11], [9.03, 6.11, 51.75], [11.87, 2.96, 51.75], [6.01, 6.04, 50.97], [8.95, 3.0, 50.97], [11.94, 2.99, 48.74], [9.0, 6.02, 48.74], [8.91, 2.91, 47.96], [6.08, 6.07, 47.96], [10.23, 4.34, 45.65], [7.63, 7.74, 45.65], [7.73, 4.66, 45.62], [10.33, 1.26, 45.61], [9.05, 6.1, 43.31], [11.88, 2.94, 43.31], [6.02, 6.02, 42.53], [8.96, 2.98, 42.53], [-0.01, 2.97, 40.29], [9.01, 6.01, 40.3], [8.92, 2.9, 39.51], [6.09, 6.05, 39.52], [10.25, 4.41, 37.25], [7.57, 7.66, 37.28], [7.68, 4.69, 37.18], [10.39, 1.24, 37.3], [9.09, 6.17, 35.02], [11.85, 2.92, 35.03], [6.24, 6.16, 33.93], [9.0, 2.81, 34.16]], "largest_force_eV_per_A": 0.058}, "notes_on_the_results": {"warnings": ["Mg₃P₂'s bare levels, and so the dipole, are those of its partly filled plane, and may be far from a real surface's. So may the line-up, where the crystals hardly bond.", "In r²SCAN's narrower gaps the two crystals' bands overlap, so charge that passes between them may make the offsets too small.", "The joined cell has rearranged, moving an atom of Mg in Mg₃P₂ by 1.3 Å, and another search could end elsewhere."]}, "run_times": ["structure search with the learned potential PET-MAD and D3 (304 atoms): 936 s on 16 vCPUs (AMD EPYC).", "r²SCAN+rVV10 potentials and edges of a bulk crystal in our DFT code, 2 runs (12 to 40 atoms): 16 to 17 s each on 16 vCPUs (AMD EPYC, Intel Xeon).", "HSE06 band edges of a bulk crystal in our DFT code (40 atoms): 53 s on 16 vCPUs (Intel Xeon).", "HSE06 band edges of a bulk crystal in our DFT code (12 atoms): 132 s on 16 vCPUs (Intel Xeon).", "r²SCAN+rVV10 relaxation of a slab in our DFT code, 2 runs (304 atoms): 829 to 963 s each on 60 vCPUs (Intel Xeon).", "r²SCAN+rVV10 single point of a slab in our DFT code, 2 runs (304 atoms): 256 to 366 s each on 60 vCPUs (Intel Xeon).", "r²SCAN+rVV10 relaxation of a slab in our DFT code, 3 runs (144 to 160 atoms): 284 to 406 s each on 16 vCPUs (Intel Xeon).", "r²SCAN+rVV10 single point of a slab in our DFT code, 3 runs (144 to 160 atoms): 131 to 460 s each on 16 vCPUs (Intel Xeon).", "r²SCAN+rVV10 relaxation of a slab in our DFT code, with no result as it stopped with an error, 4 runs: 437 to 712 s each on 16 vCPUs (Intel Xeon).", "r²SCAN+rVV10 single point of a slab in our DFT code, with no result as it stopped with an error, 4 runs: 441 to 546 s each on 16 vCPUs (Intel Xeon)."]}